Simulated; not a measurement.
{"formula": "Ba2(BO3)Cl", "space_group": "P-3m1", "property": "effective masses", "method": {"name": "r²SCAN without spin–orbit coupling or phonons, as the bare bands' conductivity masses, averaged over each edge's carriers at 300 K", "program": "The DFT code and BoltzTraP2 26.3.1", "known_error": "In our tests against HSE06 with spin–orbit coupling, r²SCAN's mean masses were 8% off for the electrons of 12 semiconductors and 13% off for the holes of nine, which were mostly too light."}, "notes": ["A carrier's mass is the harmonic mean over directions.", "The distance to the next band is the least at one k-point, among the states within 0.1 eV of the edge.", "Values are capped at 50 mₑ. A heavier mass is only rough, and the interpolation's noise can make it far too light.", "The remaining notes are on the crystal's structure and ground state.", "The gap in r²SCAN is typically 20 to 30% too narrow, by our tests."], "values": {"electron_mass_mₑ": 0.63, "electron_masses_by_direction_mₑ": {"in the ab plane": 0.55, "along c": 0.86}, "electron_density_of_states_mass_mₑ": 0.61, "effective_density_of_conduction_states_at_300_K_per_cm3": 1.2e+19, "conduction_bottom_at": "Γ", "distance_to_the_next_conduction_band_eV": 1.16, "hole_mass_mₑ": 1.9, "hole_masses_by_direction_mₑ": {"in the ab plane": 1.2, "along c": "over 50"}, "hole_density_of_states_mass_mₑ": 2.9, "effective_density_of_valence_states_at_300_K_per_cm3": 1.2e+20, "valence_top_at": "Γ", "distance_to_the_next_valence_band_eV": 0.16}, "structure": {"cell": {"a": 5.496, "c": 10.723}, "sites": [["Ba", "2d", "1/3", "2/3", 0.0764], ["Ba", "2d", "1/3", "2/3", 0.6907], ["B", "2c", 0, 0, 0.1374], ["O", "6i", 0.1455, 0.8545, 0.8629], ["Cl", "2d", "1/3", "2/3", 0.3854]], "relaxed_in": "r²SCAN", "starting_structure": "a guess, made by putting other elements into another crystal's structure, and relaxing or resizing it with learned potentials"}, "ground_state": {"method": "r²SCAN", "program": "dft", "energy_above_hull_meV_per_atom": 0, "magnetic_order": "none"}, "notes_on_the_results": {"notes": ["Holes, whose edge lies at Γ: 1.25 mₑ in the ab plane and 82000 along c, with a harmonic mean of 1.88. Their density-of-states mass, with all bands and valleys, is 2.85 mₑ. At the edge's own wavevector, the next band lies 0.17 eV lower. Among the states within 0.1 eV of the edge, that vertical distance falls to about 0.16 eV."]}, "run_times": {"this_property": ["r²SCAN single point with band energies, 2 runs (14 atoms, 75 k-points): 6 s (bands at 1 k-point) and 12 s (bands at 31 k-points) on 4 vCPUs.", "r²SCAN single point with band energies, 4 runs (14 atoms, 75 k-points): from 6 s (bands at 81 k-points) to 21 s (bands at 320 k-points) on 16 vCPUs, summing to 40 s.", "BoltzTraP2, band interpolation and Boltzmann transport (14 atoms, 3 bands, 154 irreducible k-points): 3 s on 4 vCPUs (AMD EPYC).", "Together these used 12 vCPU-minutes."]}}